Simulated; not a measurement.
{"formula": "AgBi3O2(PO4)2", "space_group": "P1", "property": "surface energy and band edges", "of": {"face": "(0 1 0)", "terminations": ["O, with OP at 1.50 Å and Ag at 1.69 Å beneath it as cut", "O, with OP at 1.48 Å and Bi at 1.85 Å beneath it as cut"]}, "method": {"name": "r²SCAN on a slab", "program": "dft"}, "notes": ["The cut isn't flat, but goes round some atoms.", "The cut breaks 8.2 Bi–O (2.30 to 2.53 Å) and 2.7 Ag–O (2.55 Å) bonds per nm², for the two new faces together.", "The slab's two sides differ, so its energy and stress are their means, and any pair of numbers is in the order of the terminations.", "The slab is bare and stoichiometric. A learned potential (PET-OMat) chose its cut.", "The values leave out spin–orbit coupling.", "The remaining notes are on the crystal's structure and ground state.", "r²SCAN puts Cu's and Ag's filled d levels too high, so such a compound's gap is typically 0.8 to 1.5 eV too narrow, and can close.", "With spin–orbit coupling a gap in r²SCAN is usually too narrow, so it needn't be nearer the real one than the gap without."], "caution": "Some of these results are doubtful; see the notes after them.", "structure": {"cell": {"a": 5.673, "b": 6.636, "c": 6.885, "alpha": 105.64, "beta": 109.56, "gamma": 99.34}, "sites": [["Ag", "1a", 0, 0, 0], ["Bi", "1a", 0.18, 0.5857, 0.072], ["Bi", "1a", 0.4304, 0.1922, 0.7336], ["Bi", "1a", 0.7499, 0.4104, 0.327], ["P", "1a", 0.3911, 0.6506, 0.6555], ["P", "1a", 0.8098, 0.9665, 0.4295], ["O", "1a", 0.2112, 0.6411, 0.4251], ["O", "1a", 0.2132, 0.5123, 0.7303], ["O", "1a", 0.3527, 0.3189, 0.064], ["O", "1a", 0.5036, 0.8876, 0.8157], ["O", "1a", 0.5965, 0.0818, 0.4408], ["O", "1a", 0.6054, 0.5406, 0.6436], ["O", "1a", 0.6696, 0.7254, 0.2754], ["O", "1a", 0.8249, 0.3502, 0.0138], ["O", "1a", 0.9751, 0.0839, 0.3334], ["O", "1a", 0.9912, 0.9746, 0.6555]], "relaxed_in": "r²SCAN", "starting_structure": "a guess, made by putting other elements into another crystal's structure, and relaxing or resizing it with learned potentials", "slab": {"atoms": 48, "thickness_A": 18.4, "surface_cell": {"a": 5.67, "b": 6.89, "gamma": 70.4}}}, "values": {"mean_surface_energy_J_per_m2": null, "ionisation_energy_eV": null, "electron_affinity_eV": null}, "ground_state": {"method": "r²SCAN", "program": "dft", "energy_above_hull_meV_per_atom": 5, "magnetic_order": "none"}, "notes_on_the_results": {"notes": ["As cut, the slab has an electric field inside, from a polar cut or from charge that passes between its sides, and it wasn't relaxed. Another termination of this face needn't have one. Such a field tilts a slab's levels, and makes its energy depend on its thickness. So its figures are unreliable, and none is given as a value."], "on_the_method": {"known_error": "None applies, since it gives no value."}}, "run_times": {"this_property": ["The learned potential PET-OMat, first guess at the structure, which DFT may not use (16 atoms): 11 s on 4 vCPUs (AMD EPYC).", "The learned potential PET-OMat, screening and relaxations of candidate slabs, 5 runs (at most 128 atoms): from 2.2 min (1 face) to 12 min (16 faces) on 16 vCPUs, summing to 23 min.", "r²SCAN single point, 18 runs: from 6 s (32 atoms, 24 k-points) to 7.3 min (96 atoms, 40 k-points, cell with vacuum) on 16 vCPUs, summing to 29 min.", "r²SCAN single point, 6 runs: from 25 s (16 atoms, 48 k-points) to 33 s (16 atoms, 64 k-points) on 4 vCPUs (Intel Xeon), summing to 2.9 min.", "r²SCAN relaxation in a fixed cell, 2 runs (9 k-points, cell with vacuum): 47 s (32 atoms, 10 steps) and 71 s (48 atoms, 9 steps) on 16 vCPUs (Intel Xeon).", "r²SCAN single point with band energies (48 atoms, 16 k-points, bands at 29 k-points, cell with vacuum): 90 s on 16 vCPUs (Intel Xeon).", "r²SCAN single point with band energies, 2 runs (16 atoms, bands at 1 k-point): 22 s (48 k-points) and 23 s (36 k-points) on 4 vCPUs (Intel Xeon).", "HSE06 single point with band energies (16 atoms, 48 k-points, bands at 3 k-points): 52 s on 16 vCPUs (Intel Xeon).", "HSE06 single point (32 atoms, 6 k-points, cell with vacuum): 27 s on 16 vCPUs (AMD EPYC).", "Together these used 15 vCPU-hours.", "These runs were for 7 cuts of its faces together."]}}